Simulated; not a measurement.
{"series": "The ideal strength of zinc-blende InAs in tension along [1 1 1], by pressure", "what_changes": "the hydrostatic pressure", "about": "These values are gathered from the members' own records, and the series may have further members that aren't given here. A pair of members is compared in the methods that have both. The methods disagree on it if two put it in opposite orders, each by more than any stated margin, and it's otherwise too close to tell if one is within that margin. Signs are counted likewise. A percentage is null where the mean size is within the margin. Agreement between methods doesn't show that they're right.", "quantities": [{"quantity": "the peak stress, in GPa", "methods_and_checks": [{"for": ["-2 GPa", "4 GPa", "8 GPa"], "about": "The ideal strength is the first peak of the true stress against the engineering strain, along a path that keeps the cell's periodicity and the symmetry that the load leaves. It is an upper bound for a crystal with no defects, and real ones usually fail far below it. Each functional followed its own path in VASP 6.6.1 (a patched build), but any value of HSE06's is an estimate from a single point. Values of this sort haven't been checked against measurements."}, {"for": ["0 GPa"], "about": "The ideal strength is the first peak of the true stress against the engineering strain, along a path that keeps the cell's periodicity and the symmetry that the load leaves. It is an upper bound for a crystal with no defects, and real ones usually fail far below it. Each functional followed its own path in VASP 6.6.1 (a patched build), but any value of HSE06's is an estimate from a single point. On the cases calculated so far, the main method missed its check against published measurements, most of them taken from abstracts or at second hand: the limit in tension should be at least the strength of the best whiskers, nanowires and sheets, and was 2.4 times that at the median of 31 axes. But it was over 10% below in 5, mostly fcc metals along [1 1 0], whose measurements are themselves doubtful. Over all, the order was right in 84% of the pairs whose measurements differ by over 30%."}], "members": [{"member": "-2 GPa", "r2SCAN": 8.03, "PBEsol": 7.89, "RPBE": 5.08, "HSE06": 7.95}, {"member": "0 GPa", "r2SCAN": 10.4, "PBEsol": 10.3, "RPBE": 7.35, "HSE06": 10.4}, {"member": "4 GPa", "r2SCAN": 15.3, "PBEsol": 15.1, "RPBE": 12.1, "HSE06": 15.3}, {"member": "8 GPa", "note": "HSE06's estimate is rough, since on its coarser k-mesh the same estimate of r²SCAN's own stress is 10% off.", "r2SCAN": 19.3, "PBEsol": 16.8, "RPBE": 15.7, "HSE06": 21.2}], "agreement": {"margin": 0.2, "all methods": {"on_each_member's_sign": {"agree": 4, "disagree": 0}, "on_each_pair's_order": {"agree": 6, "disagree": 0}}, "PBEsol against r2SCAN": {"on_each_member's_sign": {"agree": 4, "disagree": 0}, "on_each_pair's_order": {"agree": 6, "disagree": 0}, "mean_difference": -0.735, "mean_absolute_difference_as_percent_of_the_mean_size": 5.5, "mean_absolute_difference_in_changes_between_members_as_percent_of_their_mean_size": 18.8}, "RPBE against r2SCAN": {"on_each_member's_sign": {"agree": 4, "disagree": 0}, "on_each_pair's_order": {"agree": 6, "disagree": 0}, "mean_difference": -3.2, "mean_absolute_difference_as_percent_of_the_mean_size": 24.1, "mean_absolute_difference_in_changes_between_members_as_percent_of_their_mean_size": 5.4}, "HSE06 against r2SCAN": {"on_each_member's_sign": {"agree": 4, "disagree": 0}, "on_each_pair's_order": {"agree": 6, "disagree": 0}, "mean_difference": 0.455, "mean_absolute_difference_as_percent_of_the_mean_size": 3.7, "mean_absolute_difference_in_changes_between_members_as_percent_of_their_mean_size": 15.3}}}, {"quantity": "the strain at the peak, in per cent", "methods_and_checks": [{"for": ["-2 GPa", "4 GPa", "8 GPa"], "about": "The ideal strength is the first peak of the true stress against the engineering strain, along a path that keeps the cell's periodicity and the symmetry that the load leaves. It is an upper bound for a crystal with no defects, and real ones usually fail far below it. Each functional followed its own path in VASP 6.6.1 (a patched build), but any value of HSE06's is an estimate from a single point. Values of this sort haven't been checked against measurements."}, {"for": ["0 GPa"], "about": "The ideal strength is the first peak of the true stress against the engineering strain, along a path that keeps the cell's periodicity and the symmetry that the load leaves. It is an upper bound for a crystal with no defects, and real ones usually fail far below it. Each functional followed its own path in VASP 6.6.1 (a patched build), but any value of HSE06's is an estimate from a single point. On the cases calculated so far, the main method missed its check against published measurements, most of them taken from abstracts or at second hand: the limit in tension should be at least the strength of the best whiskers, nanowires and sheets, and was 2.4 times that at the median of 31 axes. But it was over 10% below in 5, mostly fcc metals along [1 1 0], whose measurements are themselves doubtful. Over all, the order was right in 84% of the pairs whose measurements differ by over 30%."}], "members": [{"member": "-2 GPa", "r2SCAN": 14.1, "PBEsol": 15.0, "RPBE": 11.9}, {"member": "0 GPa", "r2SCAN": 16.4, "PBEsol": 17.5, "RPBE": 15.0}, {"member": "4 GPa", "r2SCAN": 21.4, "PBEsol": 22.5, "RPBE": 20.0}, {"member": "8 GPa", "note": "HSE06's estimate is rough, since on its coarser k-mesh the same estimate of r²SCAN's own stress is 10% off.", "r2SCAN": 25.0, "PBEsol": 21.6, "RPBE": 22.5}], "agreement": {"margin": 2.0, "all methods": {"on_each_member's_sign": {"agree": 4, "disagree": 0}, "on_each_pair's_order": {"agree": 5, "disagree": 0, "too_close_to_tell": 1}}, "PBEsol against r2SCAN": {"on_each_member's_sign": {"agree": 4, "disagree": 0}, "on_each_pair's_order": {"agree": 5, "disagree": 0, "too_close_to_tell": 1}, "mean_difference": -0.075, "mean_absolute_difference_as_percent_of_the_mean_size": 8.5, "mean_absolute_difference_in_changes_between_members_as_percent_of_their_mean_size": 36.3}, "RPBE against r2SCAN": {"on_each_member's_sign": {"agree": 4, "disagree": 0}, "on_each_pair's_order": {"agree": 6, "disagree": 0}, "mean_difference": -1.87, "mean_absolute_difference_as_percent_of_the_mean_size": 9.8, "mean_absolute_difference_in_changes_between_members_as_percent_of_their_mean_size": 10.9}}}]}